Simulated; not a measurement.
{"formula": "Y2Mn3Al9", "space_group": "Cmcm", "property": "magnetic ground state among collinear orders", "method": {"name": "r²SCAN", "program": "dft", "known_error": "On metals of V to Ni other than oxides and halides in our tests, it told rightly whether a magnet has a net moment or is an antiferromagnet in 82 of 96, made strong magnets' net moments 14% too large on average, and gave moments to 13 of 22 that have no magnetic order. Its competing phases and elements may have used any of our builds. Put on one zero, their energies agreed within 0.13 meV per atom in nine of ten, but about one magnetic run in fifty ended in another state."}, "notes": ["The moments are spins alone, and a site's is that within a sphere whose radius is about 0.4 of its atom's shortest bond.", "A label such as Mn1 counts that element's sites, in the structure's order.", "Moments that are too large can reverse the polarisation's sign, as they do in iron.", "In our tests r²SCAN made most magnetic metals' net moments too large, a few by over half. A weak moment can be several times too large, and even a large one may not be real."], "caution": "Some of these results are doubtful; see the notes after them.", "structure": {"cell": {"a": 13.04, "b": 7.634, "c": 9.563}, "sites": [["Y", "8g", 0.1613, 0.1675, 0.25], ["Mn", "4a", 0, 0, 0], ["Mn", "8e", 0.325, 0, 0], ["Al", "4c", 0, 0.8692, 0.25], ["Al", "8f", 0, 0.3398, 0.0537], ["Al", "8g", 0.1059, 0.5547, 0.25], ["Al", "16h", 0.1643, 0.1714, 0.5773]], "relaxed_in": "r²SCAN", "starting_structure": "a guess, made by putting other elements into another crystal's structure, and relaxing or resizing it with learned potentials"}, "values": {"magnetic_order": "ferromagnetic", "kind_of_order_is_decided_in_this_method": true, "net_moment_μB_per_formula_unit": 7.72, "magnetisation_T": 0.38, "site_moments_μB": {"Y": -0.16, "Mn1": 3.02, "Mn2": 3.0, "Al1": -0.06, "Al2": -0.07, "Al3": -0.08, "Al4": -0.07}, "spin_polarisation_at_fermi_level_percent": -79, "list_of_orders": [{"order": "parallel spins", "energy_meV_per_magnetic_atom": 0}, {"order": "spins opposed in none of the Mn1–Mn2 pairs at 4.24 Å, none of the Mn2–Mn2 pairs at 4.29 Å and half of the Mn1–Mn1 pairs at 4.78 Å", "energy_meV_per_magnetic_atom": 23}, {"order": "spins opposed in none of the Mn1–Mn2 pairs at 4.24 Å, none of the Mn2–Mn2 pairs at 4.29 Å and all of the Mn1–Mn1 pairs at 4.78 Å", "energy_meV_per_magnetic_atom": 39}, {"order": "spins opposed in all of the Mn1–Mn2 pairs at 4.24 Å, none of the Mn2–Mn2 pairs at 4.29 Å and none of the Mn1–Mn1 pairs at 4.78 Å", "energy_meV_per_magnetic_atom": 86}]}, "ground_state": {"method": "r²SCAN", "program": "dft", "energy_above_hull_meV_per_atom": 36}, "notes_on_the_results": {"notes": ["By their coarse meshes of k-points, the list's energies can be several meV off.", "The polarisation is averaged over about 0.1 eV, and is negative since it favours the minority spin.", "This is the lowest state found from 17 collinear starts. The list's distances and energies, per Mn, are from rougher runs with fewer k-points, on the structure relaxed from parallel spins. With the two compared states relaxed and with the full k-points, the best other state of short period (spins opposed in none of the Mn1–Mn2 pairs at 4.24 Å, none of Mn2–Mn2 at 4.29 Å and all of Mn1–Mn1 at 4.78 Å) lies 36 meV per Mn higher. An order that turns over less often, as with two layers up and two down, or unevenly, as with one spin in four, lies closer to parallel spins, at +15.7 meV per Mn with the full k-points, but isn't counted as the best other state. The list leaves out further states, from +86 up."]}}